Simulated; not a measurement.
{"formula": "BaZnSb2", "space_group": "Pnma", "property": "Bader charges", "method": {"name": "r²SCAN+rVV10, with Bader's analysis of the density", "program": "our DFT code", "known_error": "In our tests on over 100 crystals, our DFT code's and VASP's mean charges of an element differed by 0.01 e in the median, and by about 0.3 e at most, in perchlorates, where our DFT code's match a calculation with all the electrons."}, "notes": ["Sites are numbered by element in the order of the structure's list, and are given only where an element's atoms differ by 0.05 e or more.", "A Bader charge is not an oxidation state: in a salt it's usually smaller, and in an alloy it also counts how the atoms share the space.", "Our own script averages the atoms' charges, and gives any maximum of the density on a bond between two like atoms of a non-metal or metalloid to those atoms.", "Electrons between the atoms, as in an electride, count as an atom's unless the density has a maximum there.", "The values leave out spin–orbit coupling."], "values": {"mean_charges_e": {"Ba": 1.28, "Zn": 0.29, "Sb": -0.79}, "charges_of_unlike_sites_e": {"Sb1": -0.57, "Sb2": -1.0}, "mean_basin_volumes_Å3": {"Ba": 28.2, "Zn": 17.0, "Sb": 37.4}}, "structure": {"cell": {"a": 23.823, "b": 4.45, "c": 4.532}, "sites": [["Ba", "4c", 0.1178, 0.25, 0.2214], ["Zn", "4c", 0.2502, 0.25, 0.7201], ["Sb", "4c", 0.0017, 0.25, 0.71], ["Sb", "4c", 0.3167, 0.25, 0.2199]], "relaxed_in": "r²SCAN+rVV10", "starting_structure": "a guess, made by putting other elements into another crystal's structure, and relaxing or resizing it with learned potentials"}, "ground_state": {"method": "r²SCAN+rVV10", "program": "our DFT code", "energy_above_hull_meV_per_atom": 0, "magnetic_order": "none"}, "run_times": {"this_property": ["Our DFT code, r²SCAN+rVV10 single point with Bader charges (16 atoms, 216 k-points): 36 s on 16 vCPUs (AMD EPYC)."]}}